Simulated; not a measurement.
{"material": "R-3c InBO₃(10-14) on I-42d SiO₂(100)", "family": "junctions of semiconductors and insulators", "design": {"substrate": "SiO2 I-42d", "film": "InBO3", "fit": 1}, "method": "One abrupt interface between two stoichiometric slabs in vacuum, at 0 K, with the film strained to the substrate. Indices are on the axes of each space group's standard setting. Each crystal was relaxed beforehand in r²SCAN+rVV10 in VASP. The learned potential PET-MAD ranked its faces and endings, and with D3 chose the arrangement, and but for magnetic metals and some other magnets set the film's thinning and inner displacements and each slab's far face, which DFT holds as they are. r²SCAN+rVV10 in our DFT code (PAW, 480 eV, dipole correction) relaxed up to 6 Å on each side of the interface, and the same atoms of each slab alone, for up to three pairs of endings. The values are those of the pair with the highest work of separation less the cost of its two cuts, which is the potential's less what the bare slabs gain in DFT. Band edges are those of the unstrained bulk crystals in HSE06, plus any spin–orbit shift from r²SCAN in VASP, lined up by the atoms' potentials in each slab's middle, and followed to the interface along any field there.", "check_against_measurements": {"summary": "The valence offsets were compared with published measurements on 103 pairs, whatever face was measured, and the conduction offsets on 40, many of them derived from measured gaps. They were 0.91 and 0.93 eV off (root mean square). Half of the valence offsets were within 0.38 eV, but 19 missed by over 1 eV, and the worst by 3.9 eV. Sorted afterwards, those with a face that is said to be made neutral by a partly filled plane, or with a warning of a field, did no better than predicting no change, and those with a gap of over 6 eV were about 1.2 eV off. The work and the dipole are unchecked. About a fifth of the library was added after this comparison: most of its magnets, ordered alloys and semimetals, every crystal of over 24 atoms, and those with Pr, Nd or a noble gas.", "properties": {"valence offset": {"bar": "missed, with a mean error in a change of 0.92 eV, against a bar of 0.35 and 1.76 for predicting no change", "least_change_taken_as_resolved": "0.95 eV"}, "conduction offset": {"bar": "missed, with a mean error in a change of 0.70 eV, against a bar of 0.35 and 1.42 for predicting no change", "least_change_taken_as_resolved": "0.95 eV"}}}, "known_limit": "Our DFT code often warns that a k-mesh, which is shifted off Γ, lacks the crystal's symmetry. For 107 bulk crystals with that warning, the HSE06 gaps were within 0.1 eV of VASP's. Its effect on the slabs is untested.", "warnings": ["Nothing tests how far the two crystals would react in time, or whether this interface could be grown. Other faces, endings or oxygen contents can give very different values."], "caution": "Some of these results are doubtful; see the notes after them.", "substrate": {"formula": "SiO2", "space_group": "I-42d", "lattice_lengths_A": [4.886, 4.886, 7.298], "face": "(100)", "cells_in_the_ending": 1, "outer_planes_before_relaxing": "O, O at 0.7 Å, Si₂ at 1.2 Å, O at 1.7 Å (the cut goes through a plane of O₂, and leaves it partly filled, with O)", "on_the_relaxed_bare_face": "each element's outermost atom lies at a depth of 0.0 Å for O and 1.2 Å for Si", "hse06_gap_eV": 7.83, "r2scan_rvv10_gap_without_spin_orbit_coupling_eV": 6.53, "spin_orbit_coupling_included": false, "bare_ionisation_energy_eV": 9.83, "bare_electron_affinity_eV": 2.01}, "film": {"formula": "InBO3", "space_group": "R-3c", "lattice_lengths_A": [4.84, 4.84, 15.442], "face": "(10-14)", "cells_in_the_ending": 1, "outer_planes_before_relaxing": "O₂, In₂B₂O₂ at 0.8 Å, O₂ at 1.6 Å, O₂ at 2.8 Å", "on_the_relaxed_bare_face": "each element's outermost atom lies at a depth of 0.0 Å for O, 0.8 Å for B and 0.9 Å for In", "note": "The lattice lengths are the unstrained crystal's, and the bare levels the strained film's.", "hse06_gap_eV": 4.76, "r2scan_rvv10_gap_without_spin_orbit_coupling_eV": 3.6, "spin_orbit_coupling_included": true, "bare_ionisation_energy_eV": 8.69, "bare_electron_affinity_eV": 3.93}, "fit": "1 cell of InBO₃(10-14) on 1 of SiO₂(100), with [1-210] along [010], in 35.7 Å² and 118 atoms; the film is strained by +0.9% and −3.9% in the plane and +1.6% along its normal", "values": {"valence_offset_eV": 0.54, "conduction_offset_eV": -2.52, "work_of_separation_J_per_m2": 1.15, "shortest_distance_across_A": 1.67, "interface_dipole_eV": -0.6, "alignment": "straddling (type I), with the lower conduction edge in InBO₃ and the higher valence edge in InBO₃"}, "standard_errors": {}, "definitions": {"valence_offset_eV": "The film's valence edge less the substrate's.", "conduction_offset_eV": "The film's conduction edge less the substrate's.", "work_of_separation_J_per_m2": "The energy to part the interface into two relaxed slabs, with the film still strained.", "shortest_distance_across_A": "The shortest distance between an atom of the substrate and one of the film.", "interface_dipole_eV": "How far joining raises the film's levels against the substrate's, from where a common vacuum level puts them."}, "search": ["the learned potential PET-MAD, with D3's dispersion, relaxed 32 placings, and has a work of separation of 1.13 J/m² for this one", "SiO₂ ends, before relaxing and in one cell of its face, in O, O at 0.7 Å, Si₂ at 1.2 Å, O at 1.7 Å (the cut goes through a plane of O₂, and leaves it partly filled, with O)", "InBO₃ ends, before relaxing and in one cell of its face, in O₂, In₂B₂O₂ at 0.8 Å, O₂ at 1.6 Å, O₂ at 2.8 Å"], "other_endings": [], "bonding": "shortest distance across 1.67 Å (O–Si, the film's atom first); contacts within 1.17 times their covalent radii and 0.7 Å of both atoms' shortest: O–Si 2.8 per nm² at 1.67 Å, In–O 2.8 per nm² at 1.98 Å", "structure": {"cell_A": [[4.886, 0.0, 0.0], [0.0, 7.298, 0.0], [0.0, 0.0, 53.76]], "symbols": "O O Si Si O O O O Si Si O O O O Si Si O O O O Si Si O O O O Si Si O O O O Si Si O O O O Si Si O O O O Si Si O O O O In In B B O O O O O O In In B B O O O O O O In In B B O O O O O O In In B B O O O O O O In In B B O O O O O O In In B B O O O O O O In In B B O O O O", "substrate_atoms": 48, "positions_from_the_learned_potential_A": [[4.09, 0.76, 7.16], [1.07, 2.74, 7.83], [4.72, 1.63, 8.21], [2.17, 3.28, 8.79], [3.63, 2.75, 8.94], [1.86, 4.59, 9.61], [0.54, 1.02, 9.59], [3.74, 6.36, 10.27], [2.49, 5.53, 10.82], [0.04, 0.05, 10.78], [1.29, 6.47, 11.31], [4.36, 0.91, 12.02], [2.97, 4.55, 12.01], [1.22, 2.74, 12.72], [4.89, 1.82, 13.24], [2.44, 3.65, 13.24], [3.66, 2.74, 13.77], [1.92, 4.56, 14.47], [0.53, 0.91, 14.47], [3.66, 6.39, 15.16], [2.44, 5.47, 15.69], [0.0, 0.0, 15.69], [1.22, 6.39, 16.21], [4.36, 0.91, 16.91], [2.97, 4.56, 16.91], [1.22, 2.74, 17.6], [4.89, 1.82, 18.13], [2.44, 3.65, 18.13], [3.66, 2.74, 18.66], [1.92, 4.56, 19.35], [0.53, 0.91, 19.35], [3.66, 6.39, 20.05], [2.44, 5.47, 20.57], [0.0, 0.0, 20.57], [1.22, 6.38, 21.09], [4.45, 0.88, 21.85], [2.94, 4.5, 21.73], [1.64, 2.31, 22.62], [0.19, 1.75, 23.08], [2.65, 3.53, 22.99], [4.09, 2.96, 23.41], [2.02, 4.36, 24.19], [0.3, 0.9, 24.46], [3.04, 6.74, 24.81], [2.13, 5.47, 25.34], [4.48, 7.13, 25.43], [0.59, 5.9, 25.59], [2.84, 4.92, 26.64], [4.09, 3.74, 46.6], [0.84, 0.1, 46.6], [2.41, 1.06, 45.68], [2.52, 4.71, 45.68], [0.1, 6.56, 45.85], [4.83, 2.91, 45.85], [3.59, 6.57, 45.89], [1.34, 2.92, 45.89], [0.73, 5.66, 44.97], [4.21, 2.01, 44.97], [1.75, 0.76, 43.66], [3.18, 4.41, 43.66], [0.05, 5.39, 42.89], [0.0, 1.74, 42.89], [2.48, 3.55, 42.85], [2.45, 7.2, 42.85], [1.11, 3.55, 42.89], [3.82, 7.2, 42.89], [3.16, 2.7, 42.03], [1.77, 6.35, 42.03], [4.2, 5.06, 40.85], [0.73, 1.42, 40.84], [2.47, 2.41, 40.0], [2.47, 6.06, 40.0], [0.04, 0.59, 40.0], [0.01, 4.23, 40.0], [3.55, 0.58, 40.0], [1.39, 4.23, 40.0], [0.73, 7.05, 39.15], [4.2, 3.4, 39.15], [1.76, 2.1, 37.96], [3.17, 5.76, 37.96], [0.03, 6.75, 37.12], [0.02, 3.1, 37.12], [2.48, 4.92, 37.11], [2.45, 1.27, 37.11], [1.11, 4.92, 37.12], [3.83, 1.27, 37.11], [3.17, 4.09, 36.27], [1.76, 0.44, 36.27], [4.2, 6.44, 35.08], [0.73, 2.79, 35.08], [2.47, 3.79, 34.23], [2.47, 0.14, 34.23], [0.04, 1.96, 34.23], [0.01, 5.61, 34.23], [3.55, 1.96, 34.23], [1.39, 5.61, 34.23], [0.73, 1.13, 33.39], [4.2, 4.78, 33.38], [1.78, 3.5, 32.18], [3.18, 7.14, 32.19], [0.03, 0.81, 31.34], [0.02, 4.48, 31.37], [2.49, 6.31, 31.36], [2.46, 2.64, 31.37], [1.12, 6.3, 31.35], [3.84, 2.64, 31.38], [3.18, 5.48, 30.51], [1.78, 1.78, 30.54], [4.24, 0.45, 29.28], [0.67, 4.33, 29.31], [2.44, 5.11, 28.57], [2.54, 1.52, 28.48], [0.11, 3.32, 28.52], [0.09, 0.2, 28.15], [3.62, 3.27, 28.61], [1.39, 7.06, 28.19], [0.85, 2.49, 27.78], [4.21, 0.36, 26.98]], "relaxed_positions_A": [[4.09, 0.76, 7.16], [1.07, 2.74, 7.83], [4.72, 1.63, 8.21], [2.17, 3.28, 8.79], [3.63, 2.75, 8.94], [1.86, 4.59, 9.61], [0.54, 1.02, 9.59], [3.74, 6.36, 10.27], [2.49, 5.53, 10.82], [0.04, 0.05, 10.78], [1.29, 6.47, 11.31], [4.36, 0.91, 12.02], [2.97, 4.55, 12.01], [1.22, 2.74, 12.72], [4.89, 1.82, 13.24], [2.44, 3.65, 13.24], [3.66, 2.74, 13.77], [1.92, 4.56, 14.47], [0.53, 0.91, 14.47], [3.66, 6.39, 15.16], [2.44, 5.47, 15.69], [0.0, 0.0, 15.69], [1.22, 6.39, 16.21], [4.36, 0.91, 16.91], [2.97, 4.56, 16.91], [1.22, 2.74, 17.6], [4.89, 1.82, 18.13], [2.44, 3.65, 18.13], [3.66, 2.74, 18.66], [1.92, 4.56, 19.35], [0.53, 0.91, 19.35], [3.66, 6.39, 20.05], [2.44, 5.47, 20.57], [0.0, 0.0, 20.57], [1.22, 6.38, 21.09], [4.44, 0.88, 21.86], [2.94, 4.51, 21.75], [1.62, 2.33, 22.6], [0.19, 1.75, 23.07], [2.64, 3.52, 22.98], [4.07, 2.94, 23.42], [2.01, 4.33, 24.2], [0.33, 0.91, 24.45], [3.08, 6.71, 24.77], [2.16, 5.46, 25.32], [4.51, 7.13, 25.41], [0.64, 5.92, 25.61], [2.88, 4.94, 26.64], [4.09, 3.74, 46.59], [0.84, 0.1, 46.59], [2.41, 1.07, 45.66], [2.52, 4.71, 45.66], [0.1, 6.56, 45.83], [4.83, 2.91, 45.83], [3.59, 6.57, 45.87], [1.34, 2.92, 45.87], [0.72, 5.66, 44.95], [4.21, 2.01, 44.95], [1.75, 0.76, 43.65], [3.18, 4.41, 43.64], [0.04, 5.39, 42.87], [-0.0, 1.74, 42.88], [2.48, 3.55, 42.84], [2.45, 7.2, 42.84], [1.11, 3.55, 42.87], [3.82, 7.2, 42.87], [3.16, 2.7, 42.01], [1.77, 6.35, 42.01], [4.2, 5.06, 40.83], [0.73, 1.42, 40.83], [2.47, 2.41, 39.98], [2.46, 6.06, 39.98], [0.04, 0.59, 39.98], [0.01, 4.23, 39.98], [3.55, 0.58, 39.98], [1.38, 4.24, 39.98], [0.73, 7.05, 39.14], [4.2, 3.41, 39.14], [1.76, 2.1, 37.94], [3.17, 5.76, 37.94], [0.02, 6.75, 37.1], [0.02, 3.1, 37.1], [2.48, 4.92, 37.1], [2.45, 1.27, 37.1], [1.1, 4.92, 37.1], [3.83, 1.27, 37.1], [3.17, 4.09, 36.25], [1.76, 0.44, 36.25], [4.2, 6.44, 35.06], [0.73, 2.79, 35.06], [2.47, 3.79, 34.22], [2.46, 0.14, 34.22], [0.04, 1.96, 34.21], [0.01, 5.61, 34.21], [3.55, 1.96, 34.22], [1.38, 5.61, 34.21], [0.73, 1.13, 33.37], [4.2, 4.78, 33.37], [1.77, 3.5, 32.17], [3.18, 7.15, 32.18], [0.03, 0.81, 31.31], [0.02, 4.47, 31.34], [2.48, 6.31, 31.35], [2.46, 2.64, 31.36], [1.11, 6.3, 31.35], [3.84, 2.63, 31.37], [3.17, 5.48, 30.51], [1.78, 1.78, 30.52], [4.23, 0.45, 29.26], [0.67, 4.34, 29.29], [2.44, 5.14, 28.56], [2.55, 1.53, 28.46], [0.1, 3.33, 28.51], [0.09, 0.21, 28.13], [3.61, 3.28, 28.6], [1.39, 7.08, 28.18], [0.84, 2.48, 27.79], [4.21, 0.37, 26.96]], "largest_force_eV_per_A": 0.038}, "notes_on_the_results": {"warnings": ["Alone, the slab of SiO₂ has states deep in its gap, as a face that isn't fully reconstructed does. Its bare levels, the dipole and the work may therefore be far from a real surface's, and so may the line-up where the crystals hardly bond.", "The joined cell has rearranged, moving an atom of O in InBO₃ by 1.6 Å, and another search could end elsewhere.", "Alone, the slab of SiO₂ has rearranged, moving an atom of O by 2.1 Å. Its bare levels are that slab's, and the work is measured against it."]}, "run_times": ["structure search with the learned potential PET-MAD and D3 (118 atoms): 481 s on 16 vCPUs (AMD EPYC).", "r²SCAN+rVV10 potentials and edges of a bulk crystal in our DFT code, 2 runs (6 to 10 atoms): 6 to 7 s each on 16 vCPUs (AMD EPYC, Intel Xeon).", "HSE06 band edges of a bulk crystal in our DFT code, 2 runs (6 to 10 atoms): 8 to 9 s each on 16 vCPUs (AMD EPYC, Intel Xeon).", "r²SCAN+rVV10 relaxation of a slab in our DFT code, 3 runs (48 to 118 atoms): 77 to 217 s each on 16 vCPUs (Intel Xeon).", "r²SCAN+rVV10 single point of a slab in our DFT code, 3 runs (48 to 118 atoms): 45 to 186 s each on 16 vCPUs (Intel Xeon)."]}